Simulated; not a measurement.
{"formula": "Mn3NiAl4", "space_group": "P4/mmm", "property": "Bader charges", "method": {"name": "r²SCAN, with Bader's analysis of the density", "program": "our DFT code", "known_error": "In our tests on over 100 crystals, our DFT code's and VASP's mean charges of an element differed by 0.01 e in the median, and by about 0.3 e at most, in perchlorates, where our DFT code's match a calculation with all the electrons."}, "notes": ["Sites are numbered by element in the order of the structure's list, and are given only where an element's atoms differ by 0.05 e or more.", "A Bader charge is not an oxidation state: in a salt it's usually smaller, and in an alloy it also counts how the atoms share the space.", "Our own script averages the atoms' charges, and gives any maximum of the density on a bond between two like atoms of a non-metal or metalloid to those atoms.", "Electrons between the atoms, as in an electride, count as an atom's unless the density has a maximum there.", "The remaining notes are on the crystal's structure and ground state.", "r²SCAN can give a metal moments that are too large, or that the real one lacks, and can choose the wrong order.", "r²SCAN's large moments on Mn made several metals' volumes over 5% too large in our tests."], "caution": "The crystal's structure or ground state is in some doubt; see the notes after the results.", "structure": {"cell": {"a": 2.793, "c": 13.626}, "sites": [["Mn", "1a", 0, 0, 0], ["Mn", "2g", 0, 0, 0.2607], ["Ni", "1b", 0, 0, 0.5], ["Al", "2h", 0.5, 0.5, 0.13], ["Al", "2h", 0.5, 0.5, 0.3905]], "relaxed_in": "r²SCAN", "starting_structure": "a guess, made by putting other elements into another crystal's structure, and relaxing or resizing it with learned potentials"}, "values": {"mean_charges_e": {"Mn": -0.53, "Ni": -2.0, "Al": 0.9}, "charges_of_unlike_sites_e": {"Al1": 0.54, "Al2": 1.26}, "mean_basin_volumes_Å3": {"Mn": 15.7, "Ni": 18.3, "Al": 10.2}}, "ground_state": {"method": "r²SCAN", "program": "our DFT code", "energy_above_hull_meV_per_atom": 5, "magnetic_order": "ferrimagnetic"}, "notes_on_the_results": {"notes": ["The remaining notes are on the crystal's structure and ground state.", "Learned potentials relaxed some other structures of this formula and put them higher, and DFT didn't calculate them, so one may still be lower."]}, "run_times": {"this_property": ["Our DFT code, r²SCAN single point with Bader charges (8 atoms, 900 k-points, spin-polarised): 66 s on 4 vCPUs (AMD EPYC)."]}}